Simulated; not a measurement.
{"property": "segregation of a dopant, solute or vacancy to a planar fault", "host": "SiC", "host_structure": "zinc-blende", "fault": "extrinsic stacking fault on (1 1 1)", "guest": "B on a site of Si, at a charge of −1", "series": ["Guests on sites of Si at the extrinsic stacking fault on (1 1 1) in zinc-blende SiC"], "definition": "A segregation energy is that of the cell with the guest at a site, less that with it at the reference, 11.6 Å from the fault's middle. A negative one means that the fault binds the guest. The cell has a uniform background of opposite charge, and no free carriers. The record is for this charge alone, which needn't be the stable one. The fault is polar: in r²SCAN an electron's potential energy steps by +0.253 eV across it, as the height rises towards the cation face. So a negative guest lies 0.253 eV higher anywhere above the fault, until free carriers screen the step. Its energies are shifted to count from the crystal on the other side, with the repeated cell's own field taken out. Every method takes r²SCAN's step, so they agree more than they otherwise would.", "method": "r²SCAN, with plane waves and PAW, in a fixed periodic cell of 240 sites, in which the faults lie 25 Å apart and the guest 10.7 Å from its images. The learned potential PET-MAD, which knows no charge, relaxed 24 starts, with the guest or its neighbours pushed off each site. r²SCAN relaxed every atom, from each ideal site, shaken and without symmetry. The plane waves faded out smoothly about a cutoff of 390 eV, with Gaussian smearing of 0.01 eV, and energies are taken to zero width. The k-mesh was 2×2×1, shifted off Γ. The DFT code's search for lower electronic states ran on each final structure, and included magnetic ones. HSE06 and PBEsol repeated the main sites as single points on r²SCAN's structures, at 390 and 390 eV. The structures were scaled by 1.000 for PBEsol, which brings the pure host to that functional's own volume. There is no spin–orbit coupling, and no vibration or temperature. Neighbours are listed out to 2.30 Å, or to 1.22 times the nearest one's distance if that is more.", "known_errors": "No segregation energy has been checked against a measurement. Wider or longer cells moved ten guests' energies by 0.003 eV (3%) on average, and at most by 0.019. A search with about three times the starts, and harder shakes, changed one of 32 cases drawn at random by over 0.01 eV: an interstitial H, by 0.08. None of those guests had a lone pair.", "segregation_energy_on_the_site_nearest_the_fault's_middle_eV": {"r2SCAN": 0.116, "HSE06": 0.113, "PBEsol": 0.107}, "agreement": "The methods agree on the sign. They span 0.009, or 8% of their mean size.", "lowest_site_near_the_fault": {"height_ang": -3.47, "segregation_energy_eV": {"r2SCAN": 0.018, "HSE06": 0.012, "PBEsol": 0.016}}, "sites": [{"height_ang": -0.95, "segregation_energy_eV": {"r2SCAN": 0.116, "HSE06": 0.113, "PBEsol": 0.107}, "r2SCAN": {"without_the_guest": {"stacking": "cubic", "neighbours_ang": "4 C at 1.885", "bader_charge_e": 2.9}, "neighbours_ang": "4 C at 1.766", "move_off_the_site_ang": 0.01, "bader_charge_e": 1.75, "gap_on_a_mesh_that_misses_the_band_edges_eV": 1.9}}, {"height_ang": 1.57, "segregation_energy_eV": {"r2SCAN": 0.141, "HSE06": 0.139, "PBEsol": 0.136}, "r2SCAN": {"without_the_guest": {"stacking": "hexagonal", "neighbours_ang": "3 C at 1.888, 1 C at 1.893", "bader_charge_e": 2.88}, "neighbours_ang": "3 C at 1.768, 1 C at 1.780", "move_off_the_site_ang": 0.0, "bader_charge_e": 1.73, "gap_on_a_mesh_that_misses_the_band_edges_eV": 1.86}}, {"height_ang": -3.47, "segregation_energy_eV": {"r2SCAN": 0.018, "HSE06": 0.012, "PBEsol": 0.016}, "r2SCAN": {"without_the_guest": {"stacking": "hexagonal", "neighbours_ang": "3 C at 1.888, 1 C at 1.893", "bader_charge_e": 2.88}, "neighbours_ang": "3 C at 1.768, 1 C at 1.781", "move_off_the_site_ang": 0.0, "bader_charge_e": 1.73, "gap_on_a_mesh_that_misses_the_band_edges_eV": 1.98}}, {"height_ang": 4.09, "segregation_energy_eV": {"r2SCAN": 0.242}, "r2SCAN": {"without_the_guest": {"stacking": "cubic", "neighbours_ang": "4 C at 1.885", "bader_charge_e": 2.9}, "neighbours_ang": "1 C at 1.761, 3 C at 1.768", "move_off_the_site_ang": 0.01, "bader_charge_e": 1.75, "gap_on_a_mesh_that_misses_the_band_edges_eV": 1.85}}, {"height_ang": -11.01, "segregation_energy_eV": {"r2SCAN": 0.0}, "r2SCAN": {"without_the_guest": {"stacking": "cubic", "neighbours_ang": "4 C at 1.886", "bader_charge_e": 2.89}, "neighbours_ang": "4 C at 1.769", "move_off_the_site_ang": 0.0, "bader_charge_e": 1.74, "gap_on_a_mesh_that_misses_the_band_edges_eV": 2.17}}, {"height_ang": 11.64, "role": "the reference", "stands_at_eV": 0.253, "r2SCAN": {"without_the_guest": {"stacking": "cubic", "neighbours_ang": "4 C at 1.886", "bader_charge_e": 2.89}, "neighbours_ang": "4 C at 1.768", "move_off_the_site_ang": 0.0, "bader_charge_e": 1.74, "gap_on_a_mesh_that_misses_the_band_edges_eV": 2.11}}], "clean_fault_r2SCAN": {"energy_mJ_per_m2": -1.5, "expansion_along_the_normal_ang": 0.015, "volume_for_each_site_ang3": 10.34}, "perfect_crystal_r2SCAN": {"space_group": "F-43m (216)", "unstrained_cell_to_which_the_indices_refer": {"a_ang": 4.356, "b_ang": 4.356, "c_ang": 4.356, "alpha": 90.0, "beta": 90.0, "gamma": 90.0}, "bulk_modulus_at_fixed_shape_and_sites_GPa": 227, "unstrained_gap_eV": 1.72}, "structures_r2SCAN": {"about": "The atoms are those nearest the guest, in Å from it, with z along the fault's normal.", "cell_ang": [[9.241, -5.336, 0.0], [0.0, 10.671, 0.0], [0.0, 0.0, 25.167]], "at_a_height_of_-0.95_ang": ["B 0.000 0.000 0.000", "C 0.000 0.000 1.763", "C -1.441 -0.832 -0.593", "C 1.441 -0.832 -0.593", "C 0.000 1.664 -0.593", "Si 1.512 0.873 2.466", "Si 0.000 -1.746 2.467", "Si -1.512 0.873 2.466", "Si 1.513 2.628 -0.014", "Si 3.032 -0.003 -0.014", "Si -1.519 -2.624 -0.014", "Si 1.519 -2.624 -0.014", "Si -3.032 -0.003 -0.014", "Si -1.513 2.628 -0.014", "Si -1.516 -0.875 -2.481", "Si 1.516 -0.875 -2.481", "Si 0.000 1.750 -2.481", "C 0.000 0.000 -3.170"], "at_the_reference": ["B 0.000 0.000 0.000", "C 1.445 0.834 -0.586", "C 0.000 -1.668 -0.586", "C -1.445 0.834 -0.586", "C 0.000 0.000 1.770", "Si 1.519 0.877 -2.465", "Si 0.000 -1.754 -2.465", "Si -1.519 0.877 -2.465", "Si -1.512 -0.873 2.471", "Si 1.512 -0.873 2.471", "Si 0.000 1.746 2.471", "Si 1.520 2.625 -0.004", "Si 3.033 0.004 -0.004", "Si -1.513 -2.629 -0.004", "Si 1.513 -2.628 -0.004", "Si -3.033 0.004 -0.003", "Si -1.520 2.625 -0.003"]}, "run_times": ["r²SCAN relaxation of the perfect crystal, in the DFT code (2 atoms): 8 s on 8 vCPUs (AMD EPYC).", "r²SCAN relaxation of a fault, with single points of it and of the perfect crystal, in the DFT code, 2 runs (20 to 38 atoms): 52 to 78 s each on 16 vCPUs (AMD EPYC, Intel Xeon 6975P-C).", "a search of a guest's sites and forms on the learned potential PET-MAD (240 atoms): 153 s on 16 vCPUs (Intel Xeon).", "r²SCAN runs of the wide cell without a guest, in the DFT code, 2 runs (240 atoms): 16 to 117 s each on 16 vCPUs (AMD EPYC 9755).", "r²SCAN relaxation and single point of a guest at one site, in the DFT code, 6 runs (240 atoms): 139 to 389 s each on 16 vCPUs (AMD EPYC, Intel Xeon).", "HSE06 single points on r²SCAN's structures, in the DFT code (240 atoms): 2,196 s on 32 vCPUs (Intel Xeon).", "PBEsol search for the perfect crystal's volume, in the DFT code (2 atoms): 3 s on 8 vCPUs (AMD EPYC).", "PBEsol single points on r²SCAN's structures, in the DFT code, 4 runs (240 atoms): 60 to 97 s each on 16 vCPUs (AMD EPYC, Intel Xeon, Intel Xeon 6975P-C)."]}